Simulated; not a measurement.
{"material": "P4₁2₁2 TeO₂(110) on C2/c Nb₂O₅(111)", "family": "junctions of semiconductors and insulators", "design": {"substrate": "Nb2O5", "film": "TeO2", "fit": 1}, "method": "One abrupt interface between two stoichiometric slabs in vacuum, at 0 K, with the film strained to the substrate. Indices are on the axes of each space group's standard setting. Each crystal was relaxed beforehand in r²SCAN+rVV10 in VASP. The learned potential PET-MAD ranked its faces and endings, and with D3 chose the arrangement, and but for magnetic metals and some other magnets set the film's thinning and inner displacements and each slab's far face, which DFT holds as they are. r²SCAN+rVV10 in our DFT code (PAW, 480 eV, dipole correction) relaxed up to 6 Å on each side of the interface, and the same atoms of each slab alone, for up to three pairs of endings. The values are those of the pair with the highest work of separation less the cost of its two cuts, which is the potential's less what the bare slabs gain in DFT. Band edges are those of the unstrained bulk crystals in HSE06, plus any spin–orbit shift from r²SCAN in VASP, lined up by the atoms' potentials in each slab's middle, and followed to the interface along any field there.", "check_against_measurements": {"summary": "The valence offsets were compared with published measurements on 103 pairs, whatever face was measured, and the conduction offsets on 40, many of them derived from measured gaps. They were 0.91 and 0.93 eV off (root mean square). Half of the valence offsets were within 0.38 eV, but 19 missed by over 1 eV, and the worst by 3.9 eV. Sorted afterwards, those with a face that is said to be made neutral by a partly filled plane, or with a warning of a field, did no better than predicting no change, and those with a gap of over 6 eV were about 1.2 eV off. The work and the dipole are unchecked. About a fifth of the library was added after this comparison: most of its magnets, ordered alloys and semimetals, every crystal of over 24 atoms, and those with Pr, Nd or a noble gas.", "properties": {"valence offset": {"bar": "missed, with a mean error in a change of 0.92 eV, against a bar of 0.35 and 1.76 for predicting no change", "least_change_taken_as_resolved": "0.95 eV"}, "conduction offset": {"bar": "missed, with a mean error in a change of 0.70 eV, against a bar of 0.35 and 1.42 for predicting no change", "least_change_taken_as_resolved": "0.95 eV"}}}, "known_limit": "Our DFT code often warns that a k-mesh, which is shifted off Γ, lacks the crystal's symmetry. For 107 bulk crystals with that warning, the HSE06 gaps were within 0.1 eV of VASP's. Its effect on the slabs is untested.", "warnings": ["Nothing tests how far the two crystals would react in time, or whether this interface could be grown. Other faces, endings or oxygen contents can give very different values."], "caution": "Some of these results are doubtful; see the notes after them.", "substrate": {"formula": "Nb2O5", "space_group": "C2/c", "lattice_lengths_A": [12.77, 4.868, 5.545], "face": "(111)", "cells_in_the_ending": 1, "outer_planes_before_relaxing": "O₂, O₂ at 0.7 Å, Nb₂ at 0.9 Å, O₂ at 1.3 Å", "on_the_relaxed_bare_face": "each element's outermost atom lies at a depth of 0.0 Å for O and 0.8 Å for Nb", "hse06_gap_eV": 4.11, "r2scan_rvv10_gap_without_spin_orbit_coupling_eV": 3.09, "spin_orbit_coupling_included": true, "bare_ionisation_energy_eV": 8.29, "bare_electron_affinity_eV": 4.19}, "film": {"formula": "TeO2", "space_group": "P4_12_12", "lattice_lengths_A": [4.776, 4.776, 7.6], "face": "(110)", "cells_in_the_ending": 1, "outer_planes_before_relaxing": "O, Te₂ at 0.5 Å, O at 0.8 Å, O₂ at 1.7 Å (the cut goes through a plane of TeO₂, and leaves it partly filled, with O)", "on_the_relaxed_bare_face": "each element's outermost atom lies at a depth of 0.0 Å for O and 0.7 Å for Te", "note": "The lattice lengths are the unstrained crystal's, and the bare levels the strained film's.", "hse06_gap_eV": 4.13, "r2scan_rvv10_gap_without_spin_orbit_coupling_eV": 3.46, "spin_orbit_coupling_included": true, "bare_ionisation_energy_eV": 6.47, "bare_electron_affinity_eV": 2.35}, "fit": "1 cell of TeO₂(110) on 1 of Nb₂O₅(111), with [1-10] along [1-10], in 50.3 Å² and 156 atoms; the film is strained by +2.4% and −4.2% in the plane and +1.0% along its normal", "values": {"valence_offset_eV": 0.23, "conduction_offset_eV": 0.25, "work_of_separation_J_per_m2": 1.08, "shortest_distance_across_A": 1.91, "interface_dipole_eV": -1.59, "alignment": "staggered (type II), with the lower conduction edge in Nb₂O₅ and the higher valence edge in TeO₂"}, "standard_errors": {}, "definitions": {"valence_offset_eV": "The film's valence edge less the substrate's.", "conduction_offset_eV": "The film's conduction edge less the substrate's.", "work_of_separation_J_per_m2": "The energy to part the interface into two relaxed slabs, with the film still strained.", "shortest_distance_across_A": "The shortest distance between an atom of the substrate and one of the film.", "interface_dipole_eV": "How far joining raises the film's levels against the substrate's, from where a common vacuum level puts them."}, "search": ["the learned potential PET-MAD, with D3's dispersion, relaxed 32 placings of 2 pairs of endings, and has a work of separation of 1.05 J/m² for this one", "Nb₂O₅ ends, before relaxing and in one cell of its face, in O₂, O₂ at 0.7 Å, Nb₂ at 0.9 Å, O₂ at 1.3 Å", "TeO₂ ends, before relaxing and in one cell of its face, in O, Te₂ at 0.5 Å, O at 0.8 Å, O₂ at 1.7 Å (the cut goes through a plane of TeO₂, and leaves it partly filled, with O)", "TeO₂ is chiral, and the search may have laid it in either hand"], "other_endings": ["in the same DFT with TeO₂ ending in Te₂, O₂ at 0.4 Å, O₂ at 1.3 Å, O₂ at 2.0 Å (the cut goes through a plane of Te₄, and leaves it partly filled, with Te₂), which ranks 0.23 J/m² behind: valence offset +1.14 eV, conduction offset +1.16 eV, dipole −1.04 eV and work of separation 0.76 J/m², with a bare ionisation energy of 6.11 eV for TeO₂ and O–Nb nearest across (its joined cell's furthest atom, of O, moved 2.36 Å; less sure, for a field in a slab and a rearranged joined cell)"], "bonding": "shortest distance across 1.91 Å (Te–O, the film's atom first); contacts within 1.17 times their covalent radii and 0.7 Å of both atoms' shortest: Te–O 2.0 per nm² at 1.91 Å, O–Nb 4.0 per nm² at 1.96–2.04 Å", "structure": {"cell_A": [[6.833, 0.0, 0.0], [-0.388, 7.368, 0.0], [0.0, 0.0, 56.0]], "symbols": "O O O O Nb Nb O O Nb Nb O O O O O O O O Nb Nb O O Nb Nb O O O O O O O O Nb Nb O O Nb Nb O O O O O O O O Nb Nb O O Nb Nb O O O O O O O O Nb Nb O O Nb Nb O O O O O O O O Nb Nb O O Nb Nb O O O O O Te Te O O O O O O O Te Te Te Te O O O O O O O O Te Te Te Te O O O O O O O O Te Te Te Te O O O O O O O O Te Te Te Te O O O O O O O O Te Te Te Te O O O O O O O Te Te O", "substrate_atoms": 84, "positions_from_the_learned_potential_A": [[-0.25, 6.37, 7.19], [2.69, 7.03, 7.34], [1.67, 4.18, 7.77], [4.66, 4.44, 7.94], [-0.2, 4.58, 8.0], [6.73, 0.65, 8.18], [6.51, 2.4, 7.64], [3.4, 2.09, 8.63], [3.18, 3.86, 8.93], [3.29, 0.1, 8.97], [5.26, 0.16, 9.14], [1.31, 0.68, 9.37], [-0.06, 5.03, 9.69], [2.54, 5.73, 9.88], [1.75, 3.26, 10.53], [4.32, 3.9, 10.67], [3.35, 1.0, 11.16], [6.3, 1.6, 11.4], [1.4, 1.61, 11.45], [1.27, 5.21, 11.44], [0.85, 6.93, 11.76], [4.81, 6.37, 11.97], [4.86, 0.74, 12.33], [4.72, 4.37, 12.36], [-0.21, 4.36, 12.34], [2.69, 5.0, 12.7], [1.72, 2.1, 13.13], [4.29, 2.68, 13.25], [3.5, 0.21, 13.88], [6.07, 0.79, 14.0], [4.71, 5.26, 14.43], [0.79, 5.88, 14.72], [2.71, 5.88, 14.73], [2.93, 2.14, 14.79], [2.59, 3.87, 15.15], [6.55, 3.27, 15.28], [6.21, 5.0, 15.65], [6.43, 1.26, 15.71], [1.51, 1.26, 15.71], [4.43, 1.88, 16.01], [3.07, 6.35, 16.43], [5.63, 6.93, 16.56], [4.85, 4.45, 17.18], [0.58, 5.03, 17.31], [6.44, 2.13, 17.74], [2.53, 2.76, 18.03], [4.44, 2.75, 18.04], [4.28, 6.38, 18.09], [4.33, 0.75, 18.46], [1.45, 0.14, 18.59], [1.11, 1.87, 18.95], [0.94, 5.5, 19.01], [2.86, 5.5, 19.02], [5.77, 6.12, 19.31], [4.8, 3.22, 19.74], [0.54, 3.8, 19.87], [6.58, 1.33, 20.49], [2.32, 1.91, 20.61], [0.96, 6.38, 21.04], [3.9, 6.98, 21.29], [5.83, 6.99, 21.32], [5.99, 3.26, 21.39], [5.67, 4.98, 21.77], [2.76, 4.4, 21.92], [2.51, 6.15, 22.27], [2.65, 2.36, 22.31], [4.58, 2.41, 22.34], [0.67, 3.01, 22.7], [6.5, 0.09, 23.04], [2.22, 0.7, 23.15], [1.05, 5.53, 23.85], [3.63, 6.2, 23.89], [2.68, 3.27, 24.39], [5.7, 3.94, 24.56], [0.8, 3.84, 24.63], [0.75, 0.12, 24.75], [0.52, 1.88, 25.19], [4.41, 1.35, 25.14], [4.32, 3.12, 25.45], [3.74, 6.66, 25.69], [5.8, 6.76, 25.72], [1.87, 7.1, 25.84], [0.97, 4.19, 26.55], [3.63, 4.88, 26.35], [6.5, 5.0, 48.81], [5.01, 5.68, 48.06], [1.13, 0.61, 47.96], [6.06, 0.16, 47.8], [1.58, 6.76, 46.83], [1.03, 2.12, 46.88], [4.36, 2.67, 46.01], [5.27, 5.46, 46.16], [2.69, 4.81, 45.29], [-0.03, 3.78, 44.96], [4.73, 4.06, 44.86], [1.39, 6.06, 44.77], [1.27, 2.42, 44.78], [4.9, 0.55, 44.63], [0.15, 0.93, 44.48], [2.86, 0.21, 44.31], [4.93, 6.53, 43.37], [4.63, 1.98, 43.4], [1.03, 2.74, 42.66], [1.76, 5.57, 42.75], [6.14, 4.67, 41.72], [3.46, 3.73, 41.74], [1.39, 4.2, 41.49], [4.86, 6.02, 41.33], [4.74, 2.38, 41.34], [1.58, 0.51, 41.18], [3.65, 0.86, 41.01], [6.34, 0.17, 41.0], [1.53, 6.44, 39.99], [1.25, 1.96, 40.0], [4.42, 2.78, 39.28], [5.18, 5.64, 39.26], [2.72, 4.67, 38.31], [0.05, 3.73, 38.33], [4.81, 4.2, 38.08], [1.44, 6.02, 37.92], [1.33, 2.38, 37.92], [4.99, 0.51, 37.77], [0.23, 0.86, 37.6], [2.93, 0.17, 37.59], [4.95, 6.44, 36.58], [4.67, 1.96, 36.59], [1.0, 2.78, 35.86], [1.76, 5.64, 35.85], [6.14, 4.67, 34.9], [3.46, 3.73, 34.91], [1.39, 4.2, 34.67], [4.86, 6.02, 34.5], [4.74, 2.38, 34.51], [1.58, 0.51, 34.36], [3.65, 0.86, 34.19], [6.34, 0.17, 34.18], [1.52, 6.48, 33.12], [1.27, 1.98, 33.2], [4.33, 2.88, 32.44], [5.16, 5.62, 32.46], [2.73, 4.76, 31.2], [0.02, 3.72, 31.67], [4.86, 4.23, 31.19], [1.4, 6.13, 30.96], [1.34, 2.44, 31.11], [5.03, 0.38, 31.14], [0.28, 0.89, 30.85], [2.98, 0.22, 30.76], [5.07, 6.41, 29.93], [4.85, 1.77, 29.74], [0.83, 3.0, 29.13], [1.46, 5.79, 28.86], [4.95, 2.82, 27.3], [2.05, 4.16, 28.13], [5.66, 1.22, 28.06], [4.24, 0.16, 27.55]], "relaxed_positions_A": [[-0.25, 6.37, 7.19], [2.69, 7.03, 7.34], [1.67, 4.18, 7.77], [4.66, 4.44, 7.94], [-0.2, 4.58, 8.0], [6.73, 0.65, 8.18], [6.51, 2.4, 7.64], [3.4, 2.09, 8.63], [3.18, 3.86, 8.93], [3.29, 0.1, 8.97], [5.26, 0.16, 9.14], [1.31, 0.68, 9.37], [-0.06, 5.03, 9.69], [2.54, 5.73, 9.88], [1.75, 3.26, 10.53], [4.32, 3.9, 10.67], [3.35, 1.0, 11.16], [6.3, 1.6, 11.4], [1.4, 1.61, 11.45], [1.27, 5.21, 11.44], [0.85, 6.93, 11.76], [4.81, 6.37, 11.97], [4.86, 0.74, 12.33], [4.72, 4.37, 12.36], [-0.21, 4.36, 12.34], [2.69, 5.0, 12.7], [1.72, 2.1, 13.13], [4.29, 2.68, 13.25], [3.5, 0.21, 13.88], [6.07, 0.79, 14.0], [4.71, 5.26, 14.43], [0.79, 5.88, 14.72], [2.71, 5.88, 14.73], [2.93, 2.14, 14.79], [2.59, 3.87, 15.15], [6.55, 3.27, 15.28], [6.21, 5.0, 15.65], [6.43, 1.26, 15.71], [1.51, 1.26, 15.71], [4.43, 1.88, 16.01], [3.07, 6.35, 16.43], [5.63, 6.93, 16.56], [4.85, 4.45, 17.18], [0.58, 5.03, 17.31], [6.44, 2.13, 17.74], [2.53, 2.76, 18.03], [4.44, 2.75, 18.04], [4.28, 6.38, 18.09], [4.33, 0.75, 18.46], [1.45, 0.14, 18.59], [1.11, 1.87, 18.95], [0.94, 5.5, 19.01], [2.86, 5.5, 19.02], [5.77, 6.12, 19.31], [4.8, 3.22, 19.74], [0.54, 3.8, 19.87], [6.58, 1.33, 20.49], [2.32, 1.91, 20.61], [0.96, 6.38, 21.04], [3.9, 6.98, 21.27], [5.83, 6.98, 21.33], [6.01, 3.25, 21.4], [5.67, 4.97, 21.77], [2.77, 4.38, 21.92], [2.52, 6.14, 22.27], [2.67, 2.35, 22.31], [4.59, 2.39, 22.34], [0.68, 2.99, 22.68], [6.51, 0.08, 23.04], [2.23, 0.68, 23.15], [1.06, 5.52, 23.84], [3.65, 6.19, 23.87], [2.69, 3.24, 24.38], [5.72, 3.91, 24.55], [0.82, 3.84, 24.65], [0.79, 0.11, 24.74], [0.55, 1.87, 25.19], [4.44, 1.32, 25.11], [4.35, 3.08, 25.45], [3.79, 6.64, 25.68], [5.83, 6.73, 25.71], [1.9, 7.08, 25.82], [0.98, 4.23, 26.54], [3.67, 4.86, 26.31], [6.48, 5.04, 48.8], [4.99, 5.72, 48.06], [1.11, 0.65, 47.95], [6.04, 0.2, 47.8], [1.56, 6.8, 46.83], [1.01, 2.16, 46.87], [4.35, 2.71, 46.01], [5.25, 5.5, 46.16], [2.67, 4.84, 45.28], [-0.04, 3.82, 44.95], [4.71, 4.09, 44.86], [1.37, 6.1, 44.76], [1.26, 2.46, 44.77], [4.88, 0.58, 44.62], [0.13, 0.97, 44.47], [2.84, 0.24, 44.31], [4.91, 6.57, 43.37], [4.61, 2.02, 43.4], [1.01, 2.78, 42.66], [1.74, 5.61, 42.74], [6.12, 4.71, 41.72], [3.45, 3.77, 41.73], [1.37, 4.24, 41.49], [4.84, 6.06, 41.32], [4.72, 2.42, 41.33], [1.56, 0.55, 41.18], [3.63, 0.9, 41.01], [6.32, 0.21, 41.0], [1.51, 6.48, 39.98], [1.23, 2.0, 40.0], [4.4, 2.81, 39.27], [5.16, 5.68, 39.25], [2.7, 4.71, 38.31], [0.03, 3.77, 38.32], [4.79, 4.24, 38.08], [1.43, 6.06, 37.91], [1.31, 2.42, 37.92], [4.98, 0.55, 37.76], [0.21, 0.9, 37.6], [2.91, 0.21, 37.58], [4.93, 6.48, 36.57], [4.65, 2.0, 36.58], [0.99, 2.81, 35.86], [1.74, 5.68, 35.84], [6.12, 4.71, 34.89], [3.45, 3.77, 34.91], [1.37, 4.24, 34.66], [4.84, 6.06, 34.5], [4.72, 2.42, 34.51], [1.56, 0.55, 34.35], [3.63, 0.9, 34.18], [6.32, 0.21, 34.17], [1.5, 6.52, 33.12], [1.25, 2.01, 33.18], [4.3, 2.92, 32.41], [5.13, 5.65, 32.43], [2.68, 4.81, 31.16], [-0.0, 3.76, 31.64], [4.85, 4.25, 31.18], [1.35, 6.17, 30.98], [1.31, 2.47, 31.12], [4.96, 0.42, 31.12], [0.22, 0.97, 30.86], [2.92, 0.25, 30.74], [5.02, 6.53, 29.86], [4.75, 1.81, 29.73], [0.81, 3.03, 29.1], [1.32, 5.82, 28.87], [4.96, 2.78, 27.29], [1.99, 4.23, 28.16], [5.64, 1.18, 28.11], [4.24, 0.14, 27.52]], "largest_force_eV_per_A": 0.153}, "notes_on_the_results": {"warnings": ["The slab of TeO₂ carries a field, by which its levels are put 0.21 eV lower at the interface than in its middle. The values are less sure for that.", "TeO₂'s bare levels, and so the dipole, are those of its partly filled plane, and may be far from a real surface's. So may the line-up, where the crystals hardly bond.", "The joined cell has rearranged, moving an atom of O in TeO₂ by 2.0 Å, and another search could end elsewhere.", "The crystals have begun to react or mix, and the values include that. These atoms have lost at least half of their shortest bonds to their own crystal, and are bonded to the other: 1 O of TeO₂ (from Te to Nb)."]}, "run_times": ["structure search with the learned potential PET-MAD and D3 (156 atoms): 838 s on 16 vCPUs (AMD EPYC).", "r²SCAN+rVV10 potentials and edges of a bulk crystal in our DFT code, 2 runs (12 to 14 atoms): 5 to 8 s each on 16 vCPUs (AMD EPYC, Intel Xeon).", "HSE06 band edges of a bulk crystal in our DFT code, 2 runs (12 to 14 atoms): 10 to 19 s each on 16 vCPUs (AMD EPYC, Intel Xeon).", "r²SCAN+rVV10 relaxation of a slab in our DFT code, 5 runs (72 to 156 atoms): 48 to 709 s each on 16 vCPUs (AMD EPYC, Intel Xeon).", "r²SCAN+rVV10 single point of a slab in our DFT code, 5 runs (72 to 156 atoms): 39 to 363 s each on 16 vCPUs (AMD EPYC, Intel Xeon)."]}